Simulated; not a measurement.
{"material": "P6₃/mmc Co(0001) on Fm-3m GeTe(111)", "family": "metals on semiconductors and insulators", "design": {"substrate": "GeTe Fm-3m", "film": "Co", "fit": 1}, "method": "One abrupt interface between two stoichiometric slabs in vacuum, at 0 K, with the film strained to the substrate. Indices are on the axes of each space group's standard setting. Each crystal was relaxed beforehand in r²SCAN+rVV10 in VASP. The learned potential PET-MAD ranked its faces and endings, and with D3 chose the arrangement, and but for magnetic metals and some other magnets set the film's thinning and inner displacements and each slab's far face, which DFT holds as they are. r²SCAN+rVV10 in our DFT code (PAW, 480 eV, dipole correction) relaxed up to 6 Å on each side of the interface, and the same atoms of each slab alone, for up to three pairs of endings. The values are those of the pair with the highest work of separation less the cost of its two cuts, which is the potential's less what the bare slabs gain in DFT. Band edges are those of the unstrained bulk crystals in HSE06, plus any spin–orbit shift from r²SCAN in VASP, lined up by the atoms' potentials in each slab's middle, and followed to the interface along any field there.", "check_against_measurements": {"summary": "The barriers were compared with published measurements on 249 pairs, whatever face was measured and with a pair's two barriers related by its measured gap, and were 0.45 eV off for electrons and 0.53 for holes (root mean square), with the largest misses on wide gaps. Their differences between two substrates under one metal beat predicting none, though for electrons only narrowly without the gaps of over 5 eV, but those between two metals on one substrate didn't: they were 0.44 eV off against 0.38, though 70% of those measured at 0.2 eV or more had the right sign. The works were compared with those of 62 pairs, mostly from liquid drops on ceramics or glass and then raised by 28% (the median by which the solid metals' calculated surface energies exceed their liquids' measured surface tensions), and were 0.76 J/m² too high on average, most of all on nitrides, SiC and diamond, and their differences were worse than predicting none (1.04 against 0.54 J/m²). The dipole is unchecked. Where two metals' barriers were calculated to differ by 0.65 eV or more, the measured difference was typically a third of that, so a ranking of metals is the calculation's, and may not hold in real contacts. The 25 electron barriers that were calculated at 0.6 eV or less, with 1.5 eV or more for holes, were 0.5 eV too low on average. About a fifth of the library was added after this comparison: most of its magnets, ordered alloys and semimetals, every crystal of over 24 atoms, and those with Pr, Nd or a noble gas. Eleven electron barriers with those metals, seven of them Cr's, were then 0.77 eV off, or 0.43 without Cr on BN, which was 2.2 eV too low. Three more were stopped unfinished.", "properties": {"electron barrier": {"bar": "missed, with an error in a change of substrate of 0.63 eV, against a bar of 0.40 and 1.31 for predicting no change", "least_change_taken_as_resolved": "0.65 eV"}, "hole barrier": {"bar": "missed, with an error in a change of substrate of 0.80 eV, against a bar of 0.40 and 1.71 for predicting no change", "least_change_taken_as_resolved": "0.8 eV"}}, "failed": {"a barrier's change between two metals on one substrate": "an error of 0.44 eV, against a bar of 0.40 and 0.38 for predicting no change", "work of separation": "an error in a change of 1.04 J/m², against a bar of 0.45 and 0.54 for predicting no change"}}, "known_limit": "Against measurements of liquid metals on crystals with a gap, this method's works of separation did worse than predicting no change. They are those of ideal, clean faces, and can be many times the measured ones, above all on diamond, SiC and nitrides. Our DFT code often warns that a k-mesh, which is shifted off Γ, lacks the crystal's symmetry. For 107 bulk crystals with that warning, the HSE06 gaps were within 0.1 eV of VASP's. Its effect on the slabs is untested.", "warnings": ["Spin–orbit coupling may close or invert GeTe's gap, which these edges don't allow for, so they may be out by a few tenths of an eV.", "Nothing tests how far the two crystals would react in time, or whether this interface could be grown. Other faces, endings or oxygen contents can give very different values."], "caution": "Some of these results are doubtful; see the notes after them.", "substrate": {"formula": "GeTe", "space_group": "Fm-3m", "lattice_lengths_A": [5.945, 5.945, 5.945], "face": "(111)", "cells_in_the_ending": 2, "outer_planes_before_relaxing": "Ge, Te₂ at 1.7 Å", "on_the_relaxed_bare_face": "each element's outermost atom lies at a depth of 0.0 Å for Ge and 1.3 Å for Te", "hse06_gap_eV": 0.28, "r2scan_rvv10_gap_without_spin_orbit_coupling_eV": 0.12, "spin_orbit_coupling_included": true, "bare_ionisation_energy_eV": 4.45, "bare_electron_affinity_eV": 4.17}, "film": {"formula": "Co", "space_group": "P6_3/mmc", "lattice_lengths_A": [2.466, 2.466, 4.003], "face": "(0001)", "cells_in_the_ending": 1, "outer_planes_before_relaxing": "Co, Co at 2.0 Å", "note": "The lattice lengths are the unstrained crystal's, and the bare levels the strained film's.", "bare_work_function_eV": 5.16}, "fit": "6 cells of Co(0001) on 2 of GeTe(111), with [1-100] along [10-1], in 30.6 Å² and 64 atoms; the film is strained by −1.6% and −1.6% in the plane and +1.8% along its normal", "values": {"electron_barrier_eV": 0.15, "hole_barrier_eV": 0.13, "work_of_separation_J_per_m2": 1.5, "shortest_distance_across_A": 2.42, "interface_dipole_eV": 0.85}, "standard_errors": {"electron_barrier_eV": 0.2, "hole_barrier_eV": 0.2, "interface_dipole_eV": 0.2}, "definitions": {"electron_barrier_eV": "The substrate's conduction edge less the Fermi level.", "hole_barrier_eV": "The Fermi level less the substrate's valence edge.", "work_of_separation_J_per_m2": "The energy to part the interface into two relaxed slabs, with the film still strained.", "shortest_distance_across_A": "The shortest distance between an atom of the substrate and one of the film.", "interface_dipole_eV": "How far joining raises the film's levels against the substrate's, from where a common vacuum level puts them.", "standard_errors": "Rough allowances for tied endings, a field in a slab, charge in r²SCAN's bands or a semimetal's gap on the k-mesh. They aren't statistical, and leave out the method's own error."}, "search": ["the learned potential PET-MAD, with D3's dispersion, relaxed 32 placings, and has a work of separation of 2.25 J/m² for this one", "GeTe(111) is made neutral by a partly filled outer plane, and ends, before relaxing and in 2 cells of its face, in Ge, Te₂ at 1.7 Å", "Co ends, before relaxing and in one cell of its face, in Co, Co at 2.0 Å", "the potential has no spin, and was given Ni in place of Co", "in the search, ferromagnetic Co kept its bulk's structure throughout"], "other_endings": [], "bonding": "shortest distance across 2.42 Å (Co–Ge, the film's atom first); contacts within 1.17 times their covalent radii and 0.7 Å of both atoms' shortest: Co–Ge 9.8 per nm² at 2.42–2.51 Å, Co–Te 16.3 per nm² at 2.55–2.80 Å", "structure": {"cell_A": [[4.204, 0.0, 0.0], [0.0, 7.281, 0.0], [0.0, 0.0, 48.0]], "symbols": "Ge Te Te Ge Ge Te Te Ge Ge Te Te Ge Ge Te Te Ge Ge Te Te Ge Ge Te Te Ge Ge Te Te Ge Co Co Co Co Co Co Co Co Co Co Co Co Co Co Co Co Co Co Co Co Co Co Co Co Co Co Co Co Co Co Co Co Co Co Co Co", "substrate_atoms": 28, "positions_from_the_learned_potential_A": [[2.12, 6.06, 6.62], [0.01, 4.82, 7.99], [2.11, 1.15, 8.01], [0.01, 0.04, 9.54], [2.11, 3.71, 10.06], [2.1, 6.01, 11.61], [0.0, 2.41, 11.52], [2.1, 1.21, 13.29], [4.2, 4.85, 13.29], [0.0, 7.28, 15.01], [2.1, 3.64, 15.01], [0.0, 2.43, 16.72], [2.1, 6.07, 16.72], [2.1, 1.21, 18.44], [4.2, 4.85, 18.44], [2.1, 3.64, 20.15], [0.0, 7.28, 20.15], [0.0, 2.43, 21.87], [2.1, 6.07, 21.87], [0.0, 4.85, 23.59], [2.1, 1.21, 23.59], [2.12, 3.63, 25.32], [0.04, 7.26, 25.33], [2.11, 6.04, 26.77], [3.76, 2.73, 27.41], [0.14, 5.19, 28.94], [2.02, 0.52, 29.15], [2.08, 3.22, 29.34], [4.06, 1.88, 41.38], [3.36, 3.09, 39.35], [4.06, 1.88, 37.31], [3.36, 3.09, 35.27], [4.06, 1.88, 33.24], [3.36, 3.09, 31.2], [4.06, 4.3, 41.38], [3.36, 5.52, 39.35], [4.06, 4.3, 37.31], [3.36, 5.52, 35.27], [4.06, 4.3, 33.24], [3.36, 5.52, 31.2], [1.96, 3.09, 41.38], [1.26, 4.3, 39.35], [1.96, 3.09, 37.31], [1.26, 4.3, 35.27], [1.96, 3.09, 33.24], [1.26, 4.3, 31.2], [4.06, 6.73, 41.38], [3.36, 0.66, 39.35], [4.06, 6.73, 37.31], [3.36, 0.66, 35.27], [4.06, 6.73, 33.24], [3.36, 0.66, 31.2], [1.96, 5.52, 41.38], [1.26, 6.73, 39.35], [1.96, 5.52, 37.31], [1.26, 6.73, 35.27], [1.96, 5.52, 33.24], [1.26, 6.73, 31.2], [1.96, 0.66, 41.38], [1.26, 1.88, 39.35], [1.96, 0.66, 37.31], [1.26, 1.88, 35.27], [1.96, 0.66, 33.24], [1.26, 1.88, 31.2]], "relaxed_positions_A": [[2.12, 6.06, 6.62], [0.01, 4.82, 7.99], [2.11, 1.15, 8.01], [0.01, 0.04, 9.54], [2.11, 3.71, 10.06], [2.1, 6.01, 11.61], [0.0, 2.41, 11.52], [2.1, 1.21, 13.29], [4.2, 4.85, 13.29], [0.0, 7.28, 15.01], [2.1, 3.64, 15.01], [0.0, 2.43, 16.72], [2.1, 6.07, 16.72], [2.1, 1.21, 18.44], [4.2, 4.85, 18.44], [2.1, 3.64, 20.15], [0.0, 7.28, 20.15], [0.0, 2.43, 21.87], [2.1, 6.07, 21.87], [0.0, 4.85, 23.59], [2.1, 1.21, 23.59], [2.12, 3.62, 25.3], [0.06, 7.3, 25.28], [2.09, 6.04, 26.73], [3.75, 2.71, 27.4], [0.17, 5.15, 28.8], [2.05, 0.51, 29.12], [2.07, 3.2, 29.27], [4.06, 1.88, 41.36], [3.35, 3.09, 39.33], [4.06, 1.88, 37.29], [3.35, 3.09, 35.31], [4.06, 1.88, 33.26], [3.37, 3.09, 31.32], [4.06, 4.31, 41.36], [3.35, 5.52, 39.33], [4.06, 4.31, 37.29], [3.35, 5.52, 35.31], [4.06, 4.32, 33.24], [3.35, 5.52, 31.27], [1.95, 3.09, 41.36], [1.25, 4.31, 39.33], [1.95, 3.09, 37.29], [1.25, 4.31, 35.31], [1.95, 3.1, 33.23], [1.23, 4.33, 31.26], [4.06, 6.73, 41.36], [3.35, 0.67, 39.33], [4.06, 6.73, 37.29], [3.36, 0.67, 35.31], [4.05, 6.73, 33.24], [3.38, 0.68, 31.29], [1.95, 5.52, 41.36], [1.25, 6.73, 39.33], [1.95, 5.52, 37.29], [1.25, 6.73, 35.31], [1.96, 5.52, 33.24], [1.24, 6.72, 31.3], [1.95, 0.67, 41.36], [1.25, 1.88, 39.33], [1.95, 0.67, 37.29], [1.26, 1.88, 35.32], [1.95, 0.67, 33.23], [1.24, 1.89, 31.25]], "largest_force_eV_per_A": 0.05}, "notes_on_the_results": {"warnings": ["GeTe's bare levels, and so the dipole, are those of its partly filled plane, and may be far from a real surface's. So may the line-up, where the crystals hardly bond.", "The Fermi level has reached r²SCAN's own valence band, whose carriers hold it back, so the barriers are less sure. The edges are read just behind the relaxed atoms.", "The joined cell has rearranged, moving an atom of Ge in GeTe by 1.3 Å, and another search could end elsewhere."]}, "run_times": ["structure search with the learned potential PET-MAD and D3 (64 atoms): 134 s on 16 vCPUs (AMD EPYC).", "r²SCAN+rVV10 potentials and edges of a bulk crystal in our DFT code (2 atoms): 3 s on 16 vCPUs (AMD EPYC).", "HSE06 band edges of a bulk crystal in our DFT code (2 atoms): 5 s on 16 vCPUs (AMD EPYC).", "r²SCAN+rVV10 relaxation of a slab in our DFT code, 3 runs (28 to 64 atoms): 91 to 818 s each on 16 vCPUs (Intel Xeon).", "r²SCAN+rVV10 single point of a slab in our DFT code (64 atoms): 279 s on 60 vCPUs (AMD EPYC).", "r²SCAN+rVV10 single point of a slab in our DFT code, 2 runs (28 to 36 atoms): 40 to 85 s each on 16 vCPUs (AMD EPYC, Intel Xeon).", "r²SCAN+rVV10 single point of a slab in our DFT code, with no result as it stopped with an error, 2 runs: 543 to 661 s each on 16 vCPUs (Intel Xeon)."]}